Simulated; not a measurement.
{"material": "P6₃/mmc Ti₂AlC(0001) on 6H SiC(0001)B", "family": "metals on semiconductors and insulators", "design": {"substrate": "SiC 6H", "film": "Ti2AlC", "fit": 1}, "method": "One abrupt interface between two stoichiometric slabs in vacuum, at 0 K, with the film strained to the substrate. Each crystal was relaxed beforehand in r²SCAN+rVV10 in VASP. The learned potential PET-MAD ranked its faces and endings, and with D3 chose the arrangement, and but for a ferromagnet set the film's thinning and inner displacements and each slab's far face, which DFT holds as they are. r²SCAN+rVV10 in our DFT code (PAW, 480 eV, dipole correction) relaxed up to 6 Å on each side of the interface, and the same atoms of each slab alone, for up to three pairs of endings. The values are those of the pair with the highest work of separation less what its two cuts cost in the potential. Band edges are those of the unstrained bulk crystals in HSE06, plus any spin–orbit shift from r²SCAN in VASP, lined up by the atoms' potentials in each slab's middle, and followed to the interface along any field there.", "check_against_measurements": {"summary": "The barriers were compared with published measurements on 249 pairs, whatever face was measured and with a pair's two barriers related by its measured gap, and were 0.45 eV off for electrons and 0.53 for holes (root mean square), with the largest misses on wide gaps. Their differences between two substrates under one metal beat predicting none, though for electrons only narrowly without the gaps of over 5 eV, but those between two metals on one substrate didn't: they were 0.44 eV off against 0.38, though 70% of those measured at 0.2 eV or more had the right sign. The works were compared with those of 62 pairs, mostly from liquid drops on ceramics or glass and then raised by 28% (the median by which the solid metals' calculated surface energies exceed their liquids' measured surface tensions), and were 0.76 J/m² too high on average, most of all on nitrides, SiC and diamond, and their differences were worse than predicting none (1.04 against 0.54 J/m²). The dipole is unchecked. Where two metals' barriers were calculated to differ by 0.65 eV or more, the measured difference was typically a third of that, so a ranking of metals is the calculation's, and may not hold in real contacts. The 25 electron barriers that were calculated at 0.6 eV or less, with 1.5 eV or more for holes, were 0.5 eV too low on average. About a fifth of the library was added after this comparison: most of its magnets, ordered alloys and semimetals, every crystal of over 24 atoms, and those with Pr, Nd or a noble gas. Eleven electron barriers with those metals, seven of them Cr's, were then 0.77 eV off, or 0.43 without Cr on BN, which was 2.2 eV too low. Three more were stopped unfinished.", "properties": {"electron barrier": {"bar": "missed, with an error in a change of substrate of 0.63 eV, against a bar of 0.40 and 1.31 for predicting no change", "least_change_taken_as_resolved": "0.65 eV"}, "hole barrier": {"bar": "missed, with an error in a change of substrate of 0.80 eV, against a bar of 0.40 and 1.71 for predicting no change", "least_change_taken_as_resolved": "0.8 eV"}}, "failed": {"a barrier's change between two metals on one substrate": "an error of 0.44 eV, against a bar of 0.40 and 0.38 for predicting no change", "work of separation": "an error in a change of 1.04 J/m², against a bar of 0.45 and 0.54 for predicting no change"}}, "known_limit": "Against measurements of liquid metals on crystals with a gap, this method's works of separation did worse than predicting no change. They are those of ideal, clean faces, and can be many times the measured ones, above all on diamond, SiC and nitrides.", "warnings": ["Nothing tests whether the two crystals would react, or whether this interface could be grown. Other faces, endings or oxygen contents can give very different values."], "caution": "Some of these results are doubtful; see the notes after them.", "substrate": {"formula": "SiC", "space_group": "P6_3mc (6H)", "lattice_lengths_A": [3.074, 3.074, 15.086], "face": "(0001)B", "cells_in_the_ending": 4, "outer_planes_before_relaxing": "C₃, Si₄ at 0.6 Å, C₄ at 2.5 Å", "hse06_gap_eV": 2.91, "spin_orbit_coupling_included": false, "bare_ionisation_energy_eV": 7.38, "bare_electron_affinity_eV": 4.46}, "film": {"formula": "Ti2AlC", "space_group": "P6_3/mmc", "lattice_lengths_A": [3.052, 3.052, 13.682], "face": "(0001)", "cells_in_the_ending": 1, "outer_planes_before_relaxing": "Ti, C at 1.1 Å, Ti at 2.3 Å", "bare_work_function_eV": 4.82}, "fit": "4 cells of Ti₂AlC(0001) on 4 of SiC(0001)B, with [2-1-10] along [11-20], in 32.7 Å² and 104 atoms; the film is strained by +0.7% and +0.7% in the plane and −0.4% along its normal", "values": {"electron_barrier_eV": 0.57, "hole_barrier_eV": 2.34, "work_of_separation_J_per_m2": 6.41, "shortest_distance_across_A": 2.29, "interface_dipole_eV": -0.22}, "standard_errors": {}, "definitions": {"electron_barrier_eV": "The substrate's conduction edge less the Fermi level.", "hole_barrier_eV": "The Fermi level less the substrate's valence edge.", "work_of_separation_J_per_m2": "The energy to part the interface into two relaxed slabs, with the film still strained.", "shortest_distance_across_A": "The shortest distance between an atom of the substrate and one of the film.", "interface_dipole_eV": "How far joining raises the film's levels against the substrate's, from where a common vacuum level puts them."}, "search": ["the learned potential PET-MAD, with D3's dispersion, relaxed 96 placings of 6 pairs of endings, and has a work of separation of 6.79 J/m² for this one", "SiC(0001)B is made neutral by a partly filled outer plane, and ends, before relaxing and in 4 cells of its face, in C₃, Si₄ at 0.6 Å, C₄ at 2.5 Å", "Ti₂AlC ends, before relaxing and in one cell of its face, in Ti, C at 1.1 Å, Ti at 2.3 Å"], "other_endings": [], "bonding": "shortest distance across 2.29 Å (Ti–C, the film's atom first); contacts within 1.17 times their covalent radii and 0.7 Å of both atoms' shortest: Ti–C 27.5 per nm² at 2.29–2.36 Å, Ti–Si 36.7 per nm² at 2.71–2.80 Å", "structure": {"cell_A": [[6.149, 0.0, 0.0], [-3.074, 5.325, 0.0], [0.0, 0.0, 48.0]], "symbols": "C Si Si Si Si C C C C Si Si Si Si C C C C Si Si Si Si C C C C Si Si Si Si C C C C Si Si Si Si C C C C Si Si Si Si C C C C Si Si Si Si C C C C Si Si Si Si C C C C Si Si Si Si C C C Al Ti C Ti Al Ti C Ti Al Ti C Ti Al Ti C Ti Al Ti C Ti Al Ti C Ti Al Ti C Ti Al Ti C Ti", "substrate_atoms": 72, "positions_from_the_learned_potential_A": [[-1.54, 4.44, 6.81], [4.61, 0.89, 7.45], [3.13, 3.59, 7.7], [1.54, 0.82, 7.7], [-0.06, 3.59, 7.71], [1.54, 4.45, 8.16], [3.09, 1.77, 8.16], [-1.54, 4.44, 8.52], [-0.01, 1.77, 8.16], [1.54, 4.44, 10.13], [3.08, 1.77, 10.13], [-1.54, 4.44, 10.3], [-0.01, 1.77, 10.13], [6.13, 0.01, 10.79], [4.61, 2.64, 10.79], [3.09, 0.01, 10.78], [1.54, 2.66, 10.74], [0.0, 0.0, 12.68], [-1.54, 2.66, 12.68], [3.07, -0.0, 12.68], [1.54, 2.66, 12.68], [1.54, 4.44, 13.31], [3.07, 1.77, 13.31], [-1.54, 4.44, 13.31], [-0.0, 1.77, 13.31], [1.54, 4.44, 15.2], [3.07, 1.77, 15.2], [-1.54, 4.44, 15.2], [-0.0, 1.77, 15.2], [4.61, 0.89, 15.82], [3.07, 3.55, 15.82], [1.54, 0.89, 15.82], [-0.0, 3.55, 15.82], [4.61, 0.89, 17.71], [3.07, 3.55, 17.71], [1.54, 0.89, 17.71], [-0.0, 3.55, 17.71], [0.0, 0.0, 18.33], [-1.54, 2.66, 18.33], [3.07, -0.0, 18.33], [1.54, 2.66, 18.33], [0.0, 0.0, 20.22], [-1.54, 2.66, 20.22], [3.07, -0.0, 20.22], [1.54, 2.66, 20.22], [4.61, 0.89, 20.85], [3.07, 3.55, 20.85], [1.54, 0.89, 20.85], [-0.0, 3.55, 20.85], [4.61, 0.89, 22.74], [3.07, 3.55, 22.74], [1.54, 0.89, 22.74], [-0.0, 3.55, 22.74], [1.54, 4.44, 23.37], [3.07, 1.77, 23.37], [-1.54, 4.44, 23.37], [0.0, 1.77, 23.37], [1.54, 4.44, 25.23], [3.07, 1.77, 25.24], [-1.54, 4.44, 25.24], [0.0, 1.77, 25.24], [3.06, 5.32, 25.87], [4.61, 2.66, 25.84], [0.01, 5.32, 25.87], [1.54, 2.68, 25.87], [3.05, 5.31, 27.75], [-1.54, 2.66, 27.68], [0.02, 5.31, 27.75], [1.54, 2.69, 27.75], [3.08, 1.78, 28.38], [-1.54, 4.43, 28.37], [-0.01, 1.78, 28.38], [3.08, 1.77, 41.19], [1.54, 0.89, 38.96], [1.54, 2.66, 37.8], [3.07, 1.77, 36.66], [1.53, 0.89, 34.42], [3.07, 1.77, 32.17], [1.53, 2.66, 31.06], [1.53, 0.89, 29.91], [0.0, 1.77, 41.19], [4.61, 0.89, 38.96], [4.61, 2.66, 37.8], [-0.0, 1.77, 36.66], [4.61, 0.89, 34.42], [-0.0, 1.77, 32.17], [4.61, 2.66, 31.03], [4.61, 0.88, 29.84], [1.54, 4.43, 41.19], [-0.0, 3.55, 38.96], [-0.0, 5.32, 37.8], [1.54, 4.44, 36.66], [-0.0, 3.55, 34.42], [1.53, 4.44, 32.16], [-0.0, 5.32, 31.06], [0.0, 3.55, 29.83], [-1.53, 4.43, 41.19], [3.07, 3.55, 38.96], [3.07, 5.32, 37.8], [-1.54, 4.44, 36.66], [3.07, 3.55, 34.42], [-1.54, 4.43, 32.17], [3.07, 5.32, 31.06], [3.07, 3.55, 29.84]], "relaxed_positions_A": [[-1.54, 4.44, 6.81], [4.61, 0.89, 7.45], [3.13, 3.59, 7.7], [1.54, 0.82, 7.7], [-0.06, 3.59, 7.71], [1.54, 4.45, 8.16], [3.09, 1.77, 8.16], [-1.54, 4.44, 8.52], [-0.01, 1.77, 8.16], [1.54, 4.44, 10.13], [3.08, 1.77, 10.13], [-1.54, 4.44, 10.3], [-0.01, 1.77, 10.13], [6.13, 0.01, 10.79], [4.61, 2.64, 10.79], [3.09, 0.01, 10.78], [1.54, 2.66, 10.74], [0.0, 0.0, 12.68], [-1.54, 2.66, 12.68], [3.07, 0.0, 12.68], [1.54, 2.66, 12.68], [1.54, 4.44, 13.31], [3.07, 1.77, 13.31], [-1.54, 4.44, 13.31], [0.0, 1.77, 13.31], [1.54, 4.44, 15.2], [3.07, 1.77, 15.2], [-1.54, 4.44, 15.2], [0.0, 1.77, 15.2], [4.61, 0.89, 15.82], [3.07, 3.55, 15.82], [1.54, 0.89, 15.82], [0.0, 3.55, 15.82], [4.61, 0.89, 17.71], [3.07, 3.55, 17.71], [1.54, 0.89, 17.71], [0.0, 3.55, 17.71], [0.0, 0.0, 18.33], [-1.54, 2.66, 18.33], [3.07, 0.0, 18.33], [1.54, 2.66, 18.33], [0.0, 0.0, 20.22], [-1.54, 2.66, 20.22], [3.07, 0.0, 20.22], [1.54, 2.66, 20.22], [4.61, 0.89, 20.85], [3.07, 3.55, 20.85], [1.54, 0.89, 20.85], [0.0, 3.55, 20.85], [4.61, 0.89, 22.74], [3.07, 3.55, 22.74], [1.54, 0.89, 22.74], [0.0, 3.55, 22.74], [1.54, 4.44, 23.35], [3.07, 1.77, 23.37], [-1.54, 4.44, 23.37], [0.0, 1.77, 23.37], [1.54, 4.44, 25.23], [3.07, 1.77, 25.26], [-1.54, 4.44, 25.26], [0.0, 1.77, 25.26], [3.06, 5.32, 25.88], [4.61, 2.66, 25.85], [0.01, 5.32, 25.87], [1.54, 2.68, 25.88], [3.04, 5.3, 27.78], [-1.53, 2.66, 27.71], [0.03, 5.31, 27.77], [1.54, 2.71, 27.78], [3.08, 1.77, 28.37], [-1.53, 4.43, 28.37], [-0.0, 1.78, 28.37], [3.08, 1.77, 41.18], [1.54, 0.89, 38.96], [1.54, 2.66, 37.8], [3.08, 1.77, 36.66], [1.54, 0.89, 34.42], [3.07, 1.77, 32.18], [1.54, 2.67, 31.06], [1.54, 0.89, 29.91], [0.01, 1.77, 41.18], [4.61, 0.89, 38.96], [4.61, 2.66, 37.8], [0.0, 1.77, 36.66], [4.61, 0.89, 34.42], [0.0, 1.77, 32.17], [4.61, 2.66, 31.03], [4.61, 0.91, 29.85], [1.54, 4.43, 41.18], [0.0, 3.55, 38.96], [0.0, 5.32, 37.8], [1.54, 4.43, 36.66], [0.0, 3.55, 34.42], [1.54, 4.44, 32.15], [0.0, 5.32, 31.05], [-0.02, 3.54, 29.85], [-1.53, 4.43, 41.18], [3.08, 3.55, 38.96], [3.08, 5.32, 37.8], [-1.53, 4.43, 36.66], [3.08, 3.55, 34.42], [-1.54, 4.44, 32.18], [3.07, 5.32, 31.06], [3.09, 3.54, 29.84]], "largest_force_eV_per_A": 0.036}, "notes_on_the_results": {"warnings": ["The slab of SiC carries a field, by which its levels are put 0.30 eV higher at the interface than in its middle. The values are less sure for that.", "Alone, the slab of SiC has states deep in its gap, as a face that isn't fully reconstructed does. Its bare levels, the dipole and the work may therefore be far from a real surface's."]}, "run_times": ["structure search with the learned potential PET-MAD and D3 (104 atoms): 349 s on 16 vCPUs (AMD EPYC).", "r²SCAN+rVV10 potentials and edges of a bulk crystal in our DFT code (12 atoms): 10 s on 16 vCPUs (AMD EPYC).", "HSE06 band edges of a bulk crystal in our DFT code (12 atoms): 13 s on 16 vCPUs (Intel Xeon).", "r²SCAN+rVV10 relaxation of a slab in our DFT code, 3 runs (32 to 104 atoms): 49 to 195 s each on 16 vCPUs (AMD EPYC, Intel Xeon).", "r²SCAN+rVV10 single point of a slab in our DFT code, 3 runs (32 to 104 atoms): 42 to 109 s each on 16 vCPUs (AMD EPYC, Intel Xeon)."]}